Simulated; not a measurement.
{"property": "nucleation of a metal on a surface: a small cluster, flat against heaped", "metal": "In", "atoms": 6, "substrate": "monolayer 1T-HfS₂", "series": ["In clusters on monolayer 1T-HfS₂, by the number of atoms", "Clusters of 6 atoms on monolayer 1T-HfS₂, by the metal", "Clusters of 6 In atoms, by the substrate"], "slab": "It's one free-standing layer. Its cell has 48 atoms.", "method": "Plane-wave PAW DFT, with a dipole correction, a 2×2 k-mesh and 0.03 eV of Gaussian smearing, from which the energies are extrapolated to none. r²SCAN+rVV10 (cutoff 450 eV) chose the structures. PBEsol (420 eV) and rev-vdW-DF2 (420 eV) relaxed those again wherever they give a value, with no wider search. Each of these has its own lattice constant. HSE06+D3(BJ) (420 eV) gives single points on r²SCAN+rVV10's structures. In the DFT code each final energy had a search for lower electronic states with collinear spins, which doesn't try every magnetic order. There is no spin–orbit, zero-point or thermal term, and no vibrations were calculated. The free atom is in each method's lowest state, which needn't be the real atom's.", "search": "The learned potentials PET-MAD-S v1.6.0 and PET-OMat-S v1.0.0 (with D3) and a third one relaxed 490 random, grown and altered starts, and any that split or came within 4.3 Å of its periodic image was dropped. r²SCAN+rVV10 at 450 eV on a 1×1 k-mesh shifted off Γ began to relax 20 of their low structures, and went on with 8, of which 2 had the full settings. A potential also chose some of the relaxations' steps, but every structure here ends on DFT's own forces (at most 0.06 eV/Å, or 0.08 in the other relaxed methods).", "definitions": "A cluster is heaped if an atom sits on top of others, or stands over 1.2 Å above one and clearly further from the slab, so an upright one counts. Any other is called flat, and can be tilted, puckered or even three-dimensional. Either may be a saddle. One under which a bond of the slab has parted counts apart, as reacted. Reactions, alloying and defects weren't searched for. But for their difference, the energies are of the lower of flat and heaped, and a positive binding is a gain.", "known_errors": "This method missed our own marks against measurements. In r²SCAN+rVV10, dimers' binding on metals had a median error of 47% (0.09 eV; always guessing the measured median gives 34%), too strong in 6 of 14, with the right sign in 10 of 11 changes over 0.1 eV. Lone atoms' binding, nearly all on metals, had a median error of 26% (0.53 eV; always guessing the measured median gives 15%), too strong in 21 of 26, with the right sign in 48 of 62 changes over 0.1 eV. Whether the flat cluster of six is the lower gave the observed wetting in 50 of 59 pairs, and wrongly said 'wets' in 9 and 'does not wet' in 0, while guessing that metals alone are wetted gets 50. No nitride, silica or passivated face was among these. A search of twice the effort from another seed, on 25 random pairs of this sort, ended over 0.1 eV lower for 8 of 129 structures and as much higher for 1 (by at most 1.2 eV, or 11% of that one's binding against free atoms). It found 6 forms that the first hadn't, and missed 3. With a denser mesh (and a metal one layer thicker) or a wider sheet, the binding per atom of 12 clusters of four against free atoms moved by at most 0.09 eV (2%). Heaped less flat moved by at most 0.11 eV (10% of its mean size), but for one case whose new search missed the lowest heap, by 2.0 eV.", "doubts": ["Some of these results are doubtful; see the notes after them."], "energies_eV": {"heaped less flat, for the whole cluster (positive if flat is lower)": {"r²SCAN+rVV10": 0.39, "PBEsol": 0.34, "rev-vdW-DF2": 0.46, "HSE06+D3(BJ)": 0.49}, "binding per atom, against lone adatoms": {"r²SCAN+rVV10": -0.21, "PBEsol": -0.26, "rev-vdW-DF2": -0.29, "HSE06+D3(BJ)": -0.18}, "binding of the last atom, against a lone adatom": {"r²SCAN+rVV10": -0.25, "PBEsol": -0.57, "rev-vdW-DF2": -0.61}, "binding per atom, against free atoms": {"r²SCAN+rVV10": 2.05, "PBEsol": 2.25, "rev-vdW-DF2": 2.04, "HSE06+D3(BJ)": 2.1}, "binding against two clusters, of 4 and 2 atoms": {"r²SCAN+rVV10": -0.42, "PBEsol": -0.76, "HSE06+D3(BJ)": -0.23}, "binding against two clusters, of 3 and 3 atoms": {"r²SCAN+rVV10": -0.49, "PBEsol": -0.83, "rev-vdW-DF2": -0.88}}, "agreement_on_the_sign": {"heaped less flat, for the whole cluster (positive if flat is lower)": "all 4 methods agree", "binding per atom, against lone adatoms": "all 4 methods agree"}, "structures_in_r²SCAN+rVV10": {"surface_cell_ang": [[14.53, 0.0], [7.27, 12.59]], "flat": {"shape": "planar", "raised_atoms": 0, "distances_between_neighbours_ang": [3.02, 3.15, 3.16, 3.26, 3.41, 3.85], "each_atom's_nearest_in_the_slab_ang": ["S 2.70", "S 2.76, S 3.12", "S 2.78, S 2.99", "S 2.82, S 2.98", "S 2.84, S 2.86", "S 2.90, S 2.92, S 3.05"], "heights_over_the_clean_slab's_highest_atom_but_H_ang": [2.53, 2.29, 2.28, 2.29, 2.2, 2.12], "largest_move_of_a_slab_atom_but_H_ang": 0.16, "bader_charge_e": 2.53, "atoms'_Hirshfeld_moments_muB": [0.1, 0.0, 0.0, 0.0, 0.1, 0.1], "moment_of_the_cell_muB": 0.2, "work_function_eV": 3.71, "binding_within_the_cluster_lifted_off_and_frozen_eV": 6.93, "binding_of_that_frozen_cluster_to_the_slab_eV": 5.38, "distance_to_its_periodic_image_ang": 5.4, "atoms_from_its_middle_ang": ["In 0.06 -1.15 0.24", "In -0.76 1.75 0.01", "In -2.05 4.74 0.00", "In 2.43 -3.22 0.01", "In -2.65 -2.71 -0.09", "In 2.97 0.59 -0.16"], "nearest_slab_atoms_ang": ["S -0.46 -1.43 -2.39", "S -2.23 1.71 -2.33", "S -0.46 4.84 -2.28", "S 1.38 -4.54 -2.26", "S -2.26 -4.52 -2.25", "S -4.02 -1.46 -2.26", "S 1.34 1.69 -2.29", "S 3.15 -1.43 -2.27", "S -4.01 4.86 -2.25", "S 4.93 1.67 -2.23"]}, "heaped": {"shape": "three-dimensional", "raised_atoms": 1, "distances_between_neighbours_ang": [2.96, 3.06, 3.15, 3.18, 3.26, 3.33, 3.59, 3.59], "each_atom's_nearest_in_the_slab_ang": ["S 4.72", "S 2.72, S 2.83", "S 2.71", "S 2.78, S 2.92, S 3.04", "S 2.84, S 2.88", "S 2.83, S 3.08"], "heights_over_the_clean_slab's_highest_atom_but_H_ang": [4.42, 2.07, 2.48, 2.04, 2.24, 2.24], "largest_move_of_a_slab_atom_but_H_ang": 0.19, "bader_charge_e": 2.3, "atoms'_Hirshfeld_moments_muB": [0.0, 0.0, 0.0, 0.0, 0.0, 0.0], "moment_of_the_cell_muB": 0.0, "work_function_eV": 3.88, "binding_within_the_cluster_lifted_off_and_frozen_eV": 7.48, "binding_of_that_frozen_cluster_to_the_slab_eV": 4.44, "distance_to_its_periodic_image_ang": 7.9, "atoms_from_its_middle_ang": ["In 0.89 -1.57 1.84", "In 2.54 -0.83 -0.51", "In -0.56 0.31 -0.10", "In 0.15 -3.51 -0.54", "In 0.19 3.39 -0.34", "In -3.20 2.21 -0.34"], "nearest_slab_atoms_ang": ["S 0.30 0.47 -2.67", "S 3.81 0.41 -2.56", "S -1.56 -2.69 -2.57", "S 2.04 -2.66 -2.61", "S -3.37 0.46 -2.56", "S -1.56 3.54 -2.58", "S 2.00 3.55 -2.56", "S 0.23 -5.79 -2.54", "S -5.19 3.57 -2.55"]}}, "states_in_HSE06+D3(BJ)": {"flat": {"moment_of_the_cell_muB": 0.0, "work_function_eV": 3.6}, "heaped": {"moment_of_the_cell_muB": 0.5, "work_function_eV": 3.72}, "clean slab": {"band_edges_from_the_vacuum_on_a_3x3_mesh_through_Gamma_eV": [-7.02, -4.89]}, "D3's_part_of_heaped_less_flat_which_can_jump_with_coordination_eV": 0.22}, "lone_adatom": {"binding_against_the_free_atom_eV": {"r²SCAN+rVV10": 2.26, "PBEsol": 2.51, "rev-vdW-DF2": 2.34, "HSE06+D3(BJ)": 2.28}, "in_r²SCAN+rVV10": {"each_atom's_nearest_in_the_slab_ang": ["S 2.89, S 2.89, S 2.89"], "heights_over_the_clean_slab's_highest_atom_but_H_ang": [2.0], "largest_move_of_a_slab_atom_but_H_ang": 0.09, "bader_charge_e": 0.75, "atoms'_Hirshfeld_moments_muB": [0.0], "moment_of_the_cell_muB": 0.0, "work_function_eV": 4.58}}, "free_atom's_unpaired_electrons": {"r²SCAN+rVV10": 1.0, "PBEsol": 1.0, "rev-vdW-DF2": 1.0, "HSE06+D3(BJ)": 1.0}, "clean_slab_in_r²SCAN+rVV10": {"band_edges_from_the_vacuum_on_a_3x3_mesh_through_Gamma_eV": [-6.71, -5.08]}, "other_runs": "Those of the lone adatom, the clean slab and the other references are in this pair's record of two atoms, and each smaller cluster's in its own.", "notes_on_the_results": {"doubts": ["With 4, 5 and 6 In a learned potential gave a lower structure that came too near its periodic image, such as an endless chain, so a larger cell may hold a lower and longer shape.", "The program questioned the state or energy of the lone adatom in HSE06+D3(BJ) (dispersion_reference_change, excitonic_instability) and the flat cluster in HSE06+D3(BJ) (dispersion_reference_change, excitonic_instability)."]}, "run_times": ["relaxations with a learned potential, and not DFT, 5 runs (54 atoms): 1 to 16 s each on one shared H100.", "search for a cluster's structures on the learned potential PET-MAD-S v1.6.0 (54 atoms): 351 s on 8 vCPUs (AMD EPYC).", "search for a cluster's structures on the learned potential PET-OMat-S v1.0.0 (54 atoms): 176 s on 8 vCPUs (AMD EPYC).", "r²SCAN+rVV10 points of a first look at a cluster, in the DFT code, 6 runs (54 atoms): 11 to 23 s each on one H100.", "r²SCAN+rVV10 points of a first look at a cluster (first steps chosen on PET-MAD-S v1.6.0, corrected to them), in the DFT code, 6 runs (54 atoms): 19 to 43 s each on one H100.", "r²SCAN+rVV10 points of a first look at a cluster (first steps chosen on PET-OMat-S v1.0.0, corrected to them), in the DFT code, 8 runs (54 atoms): 18 to 34 s each on one H100.", "r²SCAN+rVV10 points that relax a cluster (first steps chosen on PET-OMat-S v1.0.0, corrected to them), in the DFT code, 2 runs (54 atoms): 15 to 22 s each on one H100.", "r²SCAN+rVV10 points that relax a cluster, in the DFT code, 5 runs (54 atoms): 8 to 12 s each on one H100.", "r²SCAN+rVV10 points that relax a cluster (first steps chosen on PET-MAD-S v1.6.0, corrected to them), in the DFT code (54 atoms): 18 s on one H100.", "r²SCAN+rVV10 points that relax a cluster, with the search for lower states (first steps chosen on PET-OMat-S v1.0.0, corrected to them), in the DFT code, 2 runs (54 atoms): 41 to 55 s each on one H100.", "PBEsol points that relax a cluster, with the search for lower states (first steps chosen on PET-OMat-S v1.0.0, corrected to them), in the DFT code, 2 runs (54 atoms): 31 to 36 s each on one H100.", "rev-vdW-DF2 points that relax a cluster, with the search for lower states (first steps chosen on PET-OMat-S v1.0.0, corrected to them), in the DFT code, 2 runs (54 atoms): 31 to 54 s each on one H100.", "HSE06+D3(BJ) single point of a cluster on its slab, with the search for lower states, in the DFT code, 2 runs (54 atoms): 53 to 98 s each on one H100.", "r²SCAN+rVV10 single points of a cluster lifted off its slab, with the search for lower states, in the DFT code, 2 runs (6 atoms): 17 to 20 s each on one H100."]}